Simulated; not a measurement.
{"formula": "LaPt2GeSb", "space_group": "P2_1/m", "property": "plasma frequency and Fermi velocity", "method": {"name": "r²SCAN", "program": "The DFT code and BoltzTraP2 26.3.1", "known_error": "In our tests on 28 metals, its plasma frequencies missed the measured ones by 13% in the median and were mostly too high, most of all in the magnets Fe and FeSn, at 1.7 and 2.6 times the measured."}, "notes": ["BoltzTraP2 interpolated the bands from 10557 irreducible k-points. The sums over the Fermi surface are at 300 K, without spin–orbit coupling. The plasma frequency is Drude's, unscreened. All electrons are taken to have one mean free path λ, which isn't calculated. Correlations that make electrons heavier are left out."], "values": {"plasma_frequency_eV": 4.35, "rms_fermi_velocity_1e5_m_per_s": 6.34, "resistivity_times_mean_free_path_1e-16_ohm_m2": 17.4, "lowest_plasma_frequency_eV": 3.14, "highest_plasma_frequency_eV": 4.96, "resistivity_times_mean_free_path_along_best_axis_1e-16_ohm_m2": 13.3, "resistivity_times_mean_free_path_along_worst_axis_1e-16_ohm_m2": 33.4}, "structure": {"cell": {"a": 4.559, "b": 4.537, "c": 10.221, "beta": 91.4}, "sites": [["La", "2e", 0.2363, 0.25, 0.2609], ["Pt", "2e", 0.2533, 0.25, 0.6063], ["Pt", "2e", 0.7993, 0.25, 0.0051], ["Ge", "2e", 0.7483, 0.25, 0.4999], ["Sb", "2e", 0.2899, 0.25, 0.8646]], "relaxed_in": "r²SCAN", "starting_structure": "a guess, made by putting other elements into another crystal's structure, and relaxing or resizing it with learned potentials"}, "ground_state": {"method": "r²SCAN", "program": "dft", "energy_above_hull_meV_per_atom": 0, "magnetic_order": "none"}, "notes_on_the_results": {"notes": ["The plasma frequency is 4.96 eV along b, 4.73 at 4° from the normal to the bc plane and 3.14 at 4° from c, with a root mean square of 4.35. On their own k-mesh, these sums have 0.38 states per eV and atom at the Fermi level.", "The resistivity times λ is 13.3 × 10⁻¹⁶ Ω m² along b, 14.8 at 3° from the normal to the bc plane and 33.4 at 3° from c, with a harmonic mean of 17.4.", "The remaining notes are on the crystal's structure and ground state.", "The crystal's relaxation began in space group P-1 with 10 atoms in the primitive cell, and ended within 0.03 Å of the higher symmetry of space group P2_1/m."]}, "run_times": {"this_property": ["r²SCAN single point with band energies, 18 runs (10 atoms, 210 k-points): from 16 s (bands at 181 k-points) to 49 s (bands at 1,320 k-points) on 16 vCPUs (AMD EPYC), summing to 12 min.", "BoltzTraP2, band interpolation and Boltzmann transport, 3 runs (10 atoms, 5 bands): from 6 s (181 irreducible k-points) to 11 s (1,322 irreducible k-points) on 4 vCPUs (AMD EPYC), summing to 24 s.", "BoltzTraP2, band interpolation and Boltzmann transport, 2 runs (10 atoms, 5 bands): 46 s (3,781 irreducible k-points) and 4.5 min (10,557 irreducible k-points) on 32 vCPUs (AMD EPYC).", "Together these used 6.0 vCPU-hours."]}}